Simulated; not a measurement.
{"series": "Core-level shifts of the host's atoms around a guest on a site of O next to Sn on a site of Ga in β-Ga₂O₃", "what_changes": "the guest and the charge, and with them at times the shape or the kind of site", "about": "These values are gathered from the members' own records, and the series may have further members that aren't given here. A pair of members is compared in the methods that have both. The methods disagree on it if two put it in opposite orders, each by more than any stated margin, and it's otherwise too close to tell if one is within that margin. Signs are counted likewise. A percentage is null where the mean size is within the margin. Agreement between methods doesn't show that they're right.", "quantities": [{"quantity": "the Ga 2p shift of the defect's own Ga, or else of the one whose bonds it changes most, or if our count of bonds finds none, of the one within 5.5 Å that has the largest initial-state shift, against its own site in the perfect crystal (or, if it's on none, the mean of the sites), in eV", "methods_and_checks": ["Each is a ΔSCF shift in VASP, with a whole core hole, on r²SCAN's structure in a cell of 170 sites, and is positive for a higher binding energy. A small v is a vacancy. This method missed its lab check: r²SCAN's shifts of hosts' atoms were a mean 56% off those measured for the same bonds at surfaces, at interfaces and in films, mostly too large at charged defects and too small at neutral ones, and its shifts of guests were 89% off. That of Si–H in silicon had the wrong sign, and no metal's line was checked."], "members": [{"member": "C_O–Sn_Ga(+1)", "note": "The Ga is on or near a site of its own, 1.9 Å from the nearest part of the defect, and has 3 O at 1.85 to 1.89 Å and 1 C at 1.94 Å. The site of O that holds C is of kind 2 of 3, which has 3 Ga at 1.84 to 1.94 Å in the perfect crystal. The site of Ga that holds Sn is of kind 2 of 2, which has 6 O at 1.94 to 2.07 Å in the perfect crystal.", "r²SCAN": -0.15, "HSE06": -0.16, "PBEsol": -0.12}, {"member": "C_O–Sn_Ga(-1)", "note": "The Ga is on or near a site of its own, 1.9 Å from the nearest part of the defect, and has 1 C at 1.93 Å and 5 O at 1.93 to 2.43 Å. The site of O that holds C is of kind 1 of 3, which has 4 Ga at 1.87 to 2.07 Å in the perfect crystal. The site of Ga that holds Sn is of kind 2 of 2, which has 6 O at 1.94 to 2.07 Å in the perfect crystal.", "r²SCAN": -1.05, "HSE06": -1.1, "PBEsol": -0.98}, {"member": "N_O–Sn_Ga(0)", "note": "The Ga is on or near a site of its own, 2.0 Å from the nearest part of the defect, and has 5 O at 1.93 to 2.24 Å and 1 N at 1.96 Å. The site of O that holds N is of kind 1 of 3, which has 4 Ga at 1.87 to 2.07 Å in the perfect crystal. The site of Ga that holds Sn is of kind 2 of 2, which has 6 O at 1.94 to 2.07 Å in the perfect crystal. Another Ga's initial-state shift in r²SCAN is the other way, +0.16 eV against this one's -0.17.", "r²SCAN": -0.29, "HSE06": -0.31, "PBEsol": -0.27}], "agreement": {"margin": 0.1, "all methods": {"on_each_member's_sign": {"agree": 3, "disagree": 0}, "on_each_pair's_order": {"agree": 3, "disagree": 0}}, "HSE06 against r²SCAN": {"on_each_member's_sign": {"agree": 3, "disagree": 0}, "on_each_pair's_order": {"agree": 3, "disagree": 0}, "mean_difference": -0.0267, "mean_absolute_difference_as_percent_of_the_mean_size": 5.4, "mean_absolute_difference_in_changes_between_members_as_percent_of_their_mean_size": 4.4}, "PBEsol against r²SCAN": {"on_each_member's_sign": {"agree": 3, "disagree": 0}, "on_each_pair's_order": {"agree": 3, "disagree": 0}, "mean_difference": 0.04, "mean_absolute_difference_as_percent_of_the_mean_size": 8.1, "mean_absolute_difference_in_changes_between_members_as_percent_of_their_mean_size": 5.6}}}]}